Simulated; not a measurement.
{"material": "Pnma TiSi(001) on Pmn2₁ Cu₂CdGeS₄(010)", "family": "metals on semiconductors and insulators", "design": {"substrate": "Cu2CdGeS4", "film": "TiSi", "fit": 1}, "method": "One abrupt interface between two stoichiometric slabs in vacuum, at 0 K, with the film strained to the substrate. Indices are on the axes of each space group's standard setting. Each crystal was relaxed beforehand in r²SCAN+rVV10 in VASP. The learned potential PET-MAD ranked its faces and endings, and with D3 chose the arrangement, and but for magnetic metals and some other magnets set the film's thinning and inner displacements and each slab's far face, which DFT holds as they are. r²SCAN+rVV10 in our DFT code (PAW, 480 eV, dipole correction) relaxed up to 6 Å on each side of the interface, and the same atoms of each slab alone, for up to three pairs of endings. The values are those of the pair with the highest work of separation less the cost of its two cuts, which is the potential's less what the bare slabs gain in DFT. Band edges are those of the unstrained bulk crystals in HSE06, plus any spin–orbit shift from r²SCAN in VASP, lined up by the atoms' potentials in each slab's middle, and followed to the interface along any field there.", "check_against_measurements": {"summary": "The barriers were compared with published measurements on 249 pairs, whatever face was measured and with a pair's two barriers related by its measured gap, and were 0.45 eV off for electrons and 0.53 for holes (root mean square), with the largest misses on wide gaps. Their differences between two substrates under one metal beat predicting none, though for electrons only narrowly without the gaps of over 5 eV, but those between two metals on one substrate didn't: they were 0.44 eV off against 0.38, though 70% of those measured at 0.2 eV or more had the right sign. The works were compared with those of 62 pairs, mostly from liquid drops on ceramics or glass and then raised by 28% (the median by which the solid metals' calculated surface energies exceed their liquids' measured surface tensions), and were 0.76 J/m² too high on average, most of all on nitrides, SiC and diamond, and their differences were worse than predicting none (1.04 against 0.54 J/m²). The dipole is unchecked. Where two metals' barriers were calculated to differ by 0.65 eV or more, the measured difference was typically a third of that, so a ranking of metals is the calculation's, and may not hold in real contacts. The 25 electron barriers that were calculated at 0.6 eV or less, with 1.5 eV or more for holes, were 0.5 eV too low on average. About a fifth of the library was added after this comparison: most of its magnets, ordered alloys and semimetals, every crystal of over 24 atoms, and those with Pr, Nd or a noble gas. Eleven electron barriers with those metals, seven of them Cr's, were then 0.77 eV off, or 0.43 without Cr on BN, which was 2.2 eV too low. Three more were stopped unfinished.", "properties": {"electron barrier": {"bar": "missed, with an error in a change of substrate of 0.63 eV, against a bar of 0.40 and 1.31 for predicting no change", "least_change_taken_as_resolved": "0.65 eV"}, "hole barrier": {"bar": "missed, with an error in a change of substrate of 0.80 eV, against a bar of 0.40 and 1.71 for predicting no change", "least_change_taken_as_resolved": "0.8 eV"}}, "failed": {"a barrier's change between two metals on one substrate": "an error of 0.44 eV, against a bar of 0.40 and 0.38 for predicting no change", "work of separation": "an error in a change of 1.04 J/m², against a bar of 0.45 and 0.54 for predicting no change"}}, "known_limit": "Against measurements of liquid metals on crystals with a gap, this method's works of separation did worse than predicting no change. They are those of ideal, clean faces, and can be many times the measured ones, above all on diamond, SiC and nitrides.", "warnings": ["Nothing tests how far the two crystals would react in time, or whether this interface could be grown. Other faces, endings or oxygen contents can give very different values."], "caution": "Some of these results are doubtful; see the notes after them.", "substrate": {"formula": "Cu2CdGeS4", "space_group": "Pmn2_1", "lattice_lengths_A": [7.665, 6.509, 6.278], "face": "(010)", "cells_in_the_ending": 1, "outer_planes_before_relaxing": "Cu₂S₂, GeS at 1.0 Å, CdS at 1.2 Å", "on_the_relaxed_bare_face": "each element's outermost atom lies at a depth of 0.0 Å for S, 0.7 Å for Cu, 1.1 Å for Ge and 1.3 Å for Cd", "hse06_gap_eV": 1.7, "r2scan_rvv10_gap_without_spin_orbit_coupling_eV": 0.82, "spin_orbit_coupling_included": true, "bare_ionisation_energy_eV": 5.86, "bare_electron_affinity_eV": 4.16}, "film": {"formula": "TiSi", "space_group": "Pnma", "lattice_lengths_A": [6.5, 3.627, 4.988], "face": "(001)", "cells_in_the_ending": 1, "outer_planes_before_relaxing": "TiSi, TiSi at 1.2 Å, TiSi at 2.5 Å", "on_the_relaxed_bare_face": "each element's outermost atom lies at a depth of 0.0 Å for Si and 0.1 Å for Ti", "note": "The lattice lengths are the unstrained crystal's, and the bare levels the strained film's.", "bare_work_function_eV": 3.99}, "fit": "4 cells of TiSi(001) on 2 of Cu₂CdGeS₄(010), with [1-10] along [100], in 96.2 Å² and 208 atoms; the film is strained by +3.5% and −1.4% in the plane and −0.3% along its normal", "values": {"electron_barrier_eV": 0.94, "hole_barrier_eV": 0.75, "work_of_separation_J_per_m2": 1.15, "shortest_distance_across_A": 2.28, "interface_dipole_eV": -1.12}, "standard_errors": {}, "definitions": {"electron_barrier_eV": "The substrate's conduction edge less the Fermi level.", "hole_barrier_eV": "The Fermi level less the substrate's valence edge.", "work_of_separation_J_per_m2": "The energy to part the interface into two relaxed slabs, with the film still strained.", "shortest_distance_across_A": "The shortest distance between an atom of the substrate and one of the film.", "interface_dipole_eV": "How far joining raises the film's levels against the substrate's, from where a common vacuum level puts them."}, "search": ["the learned potential PET-MAD, with D3's dispersion, relaxed 32 placings, and has a work of separation of 1.36 J/m² for this one", "Cu₂CdGeS₄ ends, before relaxing and in one cell of its face, in Cu₂S₂, GeS at 1.0 Å, CdS at 1.2 Å", "TiSi ends, before relaxing and in one cell of its face, in TiSi, TiSi at 1.2 Å, TiSi at 2.5 Å"], "other_endings": [], "bonding": "shortest distance across 2.28 Å (Ti–S, the film's atom first); contacts within 1.17 times their covalent radii and 0.7 Å of both atoms' shortest: Ti–S 4.2 per nm² at 2.28–2.58 Å, Si–Cu 6.2 per nm² at 2.30–2.53 Å, Si–S 2.1 per nm² at 2.35–2.39 Å, Ti–Cu 6.2 per nm² at 2.77–2.90 Å", "structure": {"cell_A": [[0.0, 7.665, 0.0], [-12.557, 0.0, 0.0], [0.0, 0.0, 50.4]], "symbols": "S S Cu Cu S Ge Cd S S Cd Ge S Cu Cu S S S S Cu Cu S Ge Cd S S Cd Ge S Cu Cu S S S S Cu Cu S Ge Cd S S Cd Ge S Cu Cu S S S S Cu Cu S Ge Cd S S Cd Ge S Cu Cu S S S S Cu Cu S Ge Cd S S Cd Ge S Cu Cu S S S S Cu Cu S Ge Cd S S Cd Ge S Cu Cu S S S S Cu Cu S Ge Cd S S Cd Ge S Cu Cu S S S S Cu Cu S Ge Cd S S Cd Ge S Cu Cu S S Ti Si Si Ti Ti Si Si Ti Ti Si Si Ti Ti Si Si Ti Ti Si Si Ti Ti Si Si Ti Ti Si Si Ti Ti Si Si Ti Ti Si Si Ti Ti Si Si Ti Ti Si Si Ti Ti Si Si Ti Ti Si Si Ti Ti Si Si Ti Ti Si Si Ti Ti Si Si Ti Ti Si Si Ti Ti Si Si Ti Ti Si Si Ti Ti Si Si Ti", "substrate_atoms": 128, "positions_from_the_learned_potential_A": [[-5.44, 1.77, 6.65], [-5.44, 5.9, 6.65], [-3.37, 1.89, 7.4], [-3.37, 5.77, 7.4], [-2.21, 7.66, 7.51], [-6.22, 7.66, 7.74], [-6.17, 3.83, 7.91], [-2.47, 3.83, 8.0], [-5.65, 0.0, 9.94], [-3.1, 7.66, 9.94], [-3.1, 3.83, 10.16], [-5.34, 3.83, 10.32], [-6.25, 1.89, 11.07], [-6.25, 5.79, 11.07], [-2.25, 2.06, 11.21], [-2.25, 5.6, 11.21], [-5.39, 1.77, 13.2], [-5.39, 5.9, 13.2], [-3.12, 1.92, 13.34], [-3.12, 5.74, 13.34], [-2.18, 0.0, 14.12], [-6.22, 0.0, 14.3], [-6.23, 3.83, 14.44], [-2.49, 3.83, 14.46], [-5.63, 0.0, 16.46], [-3.09, 0.0, 16.48], [-3.08, 3.83, 16.62], [-5.32, 3.83, 16.8], [-6.26, 1.91, 17.58], [-6.26, 5.76, 17.58], [-2.25, 2.06, 17.72], [-2.25, 5.6, 17.72], [-5.39, 1.77, 19.71], [-5.39, 5.9, 19.71], [-3.12, 1.92, 19.85], [-3.12, 5.74, 19.85], [-2.18, 0.0, 20.63], [-6.22, 0.0, 20.81], [-6.23, 3.83, 20.94], [-2.49, 3.83, 20.96], [-5.63, 0.0, 22.97], [-3.09, 0.0, 22.99], [-3.08, 3.83, 23.13], [-5.32, 3.83, 23.31], [-6.26, 1.91, 24.09], [-6.26, 5.76, 24.09], [-2.25, 2.06, 24.23], [-2.25, 5.6, 24.23], [-5.43, 1.76, 26.31], [-5.42, 5.88, 26.29], [-3.13, 1.83, 26.35], [-3.12, 5.82, 26.34], [-2.04, 7.65, 27.11], [-6.31, 7.64, 27.37], [-6.27, 3.83, 27.57], [-2.65, 3.84, 27.4], [-5.66, 0.01, 29.56], [-3.18, 0.25, 29.27], [-3.17, 3.91, 29.57], [-5.39, 3.96, 30.24], [-6.44, 1.88, 30.7], [-5.58, 6.08, 31.6], [-2.14, 2.21, 30.54], [-2.33, 5.77, 30.5], [-11.72, 1.77, 6.65], [-11.72, 5.9, 6.65], [-9.65, 1.89, 7.4], [-9.64, 5.77, 7.4], [-8.48, 7.66, 7.51], [-12.5, 7.66, 7.74], [-12.45, 3.83, 7.91], [-8.75, 3.83, 8.0], [-11.93, 0.0, 9.94], [-9.38, 7.66, 9.94], [-9.38, 3.83, 10.16], [-11.61, 3.83, 10.32], [-12.53, 1.89, 11.07], [-12.53, 5.79, 11.07], [-8.52, 2.06, 11.21], [-8.52, 5.6, 11.21], [-11.66, 1.77, 13.2], [-11.66, 5.9, 13.2], [-9.4, 1.92, 13.34], [-9.4, 5.74, 13.34], [-8.46, 0.0, 14.12], [-12.49, 0.0, 14.3], [-12.51, 3.83, 14.44], [-8.77, 3.83, 14.46], [-11.91, 0.0, 16.46], [-9.37, 0.0, 16.48], [-9.35, 3.83, 16.62], [-11.59, 3.83, 16.8], [-12.53, 1.91, 17.58], [-12.53, 5.76, 17.58], [-8.52, 2.06, 17.72], [-8.52, 5.6, 17.72], [-11.66, 1.77, 19.71], [-11.66, 5.9, 19.71], [-9.4, 1.92, 19.85], [-9.4, 5.74, 19.85], [-8.46, 0.0, 20.63], [-12.49, 0.0, 20.81], [-12.51, 3.83, 20.94], [-8.77, 3.83, 20.96], [-11.91, 0.0, 22.97], [-9.37, 0.0, 22.99], [-9.35, 3.83, 23.13], [-11.59, 3.83, 23.31], [-12.53, 1.91, 24.09], [-12.53, 5.76, 24.09], [-8.52, 2.06, 24.23], [-8.52, 5.6, 24.23], [-11.68, 1.73, 26.17], [-11.7, 5.82, 26.17], [-9.43, 1.98, 26.33], [-9.44, 5.75, 26.32], [-8.53, 0.03, 27.1], [-12.25, 7.6, 27.49], [-0.04, 3.76, 27.32], [-8.79, 3.87, 27.45], [-12.05, 0.31, 30.78], [-10.03, 7.62, 29.21], [-9.45, 3.97, 29.58], [-11.67, 3.85, 29.77], [-11.41, 2.41, 31.77], [-0.08, 5.71, 30.81], [-8.71, 2.0, 30.45], [-8.55, 5.81, 30.46], [-9.89, 4.22, 43.65], [-7.49, 3.71, 43.75], [-9.12, 6.65, 42.82], [-11.56, 7.32, 42.6], [-7.97, 4.54, 41.31], [-10.41, 5.19, 41.28], [-11.97, 0.38, 40.21], [-9.53, 7.41, 40.16], [-9.99, 4.4, 38.88], [-7.55, 3.75, 38.8], [-9.12, 6.62, 37.75], [-11.55, 7.26, 37.68], [-7.95, 4.53, 36.37], [-10.4, 5.17, 36.35], [-11.99, 0.38, 35.3], [-9.52, 7.39, 35.22], [-9.99, 4.42, 33.99], [-7.55, 3.78, 33.69], [-9.04, 6.49, 32.62], [-11.49, 7.16, 32.84], [-6.75, 6.14, 43.65], [-4.35, 5.62, 43.75], [-5.98, 0.9, 42.82], [-8.42, 1.57, 42.6], [-4.83, 6.46, 41.31], [-7.27, 7.11, 41.28], [-8.83, 2.3, 40.21], [-6.39, 1.66, 40.16], [-6.85, 6.32, 38.88], [-4.41, 5.67, 38.8], [-5.98, 0.88, 37.75], [-8.42, 1.51, 37.67], [-4.83, 6.43, 36.36], [-7.26, 7.09, 36.34], [-8.8, 2.31, 35.26], [-6.37, 1.62, 35.17], [-6.88, 6.35, 33.97], [-4.42, 5.67, 33.73], [-5.92, 0.75, 32.7], [-8.37, 1.42, 32.78], [-3.61, 0.39, 43.65], [-1.22, 7.54, 43.75], [-2.84, 2.81, 42.82], [-5.28, 3.49, 42.6], [-1.69, 0.71, 41.31], [-4.13, 1.36, 41.28], [-5.7, 4.22, 40.21], [-3.25, 3.58, 40.16], [-3.71, 0.57, 38.88], [-1.27, 7.58, 38.8], [-2.84, 2.79, 37.75], [-5.28, 3.44, 37.65], [-1.69, 0.69, 36.39], [-4.13, 1.34, 36.34], [-5.7, 4.2, 35.22], [-3.25, 3.56, 35.2], [-3.72, 0.59, 33.97], [-1.28, 7.58, 33.78], [-2.78, 2.65, 32.67], [-5.23, 3.32, 32.72], [-0.47, 2.3, 43.65], [-10.63, 1.79, 43.75], [-12.26, 4.73, 42.82], [-2.14, 5.4, 42.6], [-11.11, 2.63, 41.31], [-0.99, 3.27, 41.28], [-2.56, 6.13, 40.21], [-0.11, 5.49, 40.16], [-0.57, 2.49, 38.88], [-10.69, 1.83, 38.8], [-12.26, 4.71, 37.75], [-2.14, 5.34, 37.68], [-11.08, 2.61, 36.38], [-0.98, 3.25, 36.36], [-2.56, 6.12, 35.27], [-0.11, 5.47, 35.24], [-0.6, 2.5, 34.01], [-10.66, 1.81, 33.88], [-12.2, 4.6, 32.83], [-2.07, 5.21, 32.85]], "relaxed_positions_A": [[-5.44, 1.77, 6.65], [-5.44, 5.9, 6.65], [-3.37, 1.89, 7.4], [-3.37, 5.77, 7.4], [-2.21, 7.66, 7.51], [-6.22, 7.66, 7.74], [-6.17, 3.83, 7.91], [-2.47, 3.83, 8.0], [-5.65, 0.0, 9.94], [-3.1, 7.66, 9.94], [-3.1, 3.83, 10.16], [-5.34, 3.83, 10.32], [-6.25, 1.89, 11.07], [-6.25, 5.79, 11.07], [-2.25, 2.06, 11.21], [-2.25, 5.6, 11.21], [-5.39, 1.77, 13.2], [-5.39, 5.9, 13.2], [-3.12, 1.92, 13.34], [-3.12, 5.74, 13.34], [-2.18, 0.0, 14.12], [-6.22, 0.0, 14.3], [-6.23, 3.83, 14.44], [-2.49, 3.83, 14.46], [-5.63, 0.0, 16.46], [-3.09, 0.0, 16.48], [-3.08, 3.83, 16.62], [-5.32, 3.83, 16.8], [-6.26, 1.91, 17.58], [-6.26, 5.76, 17.58], [-2.25, 2.06, 17.72], [-2.25, 5.6, 17.72], [-5.39, 1.77, 19.71], [-5.39, 5.9, 19.71], [-3.12, 1.92, 19.85], [-3.12, 5.74, 19.85], [-2.18, 0.0, 20.63], [-6.22, 0.0, 20.81], [-6.23, 3.83, 20.94], [-2.49, 3.83, 20.96], [-5.63, 0.0, 22.97], [-3.09, 0.0, 22.99], [-3.08, 3.83, 23.13], [-5.32, 3.83, 23.31], [-6.26, 1.91, 24.09], [-6.26, 5.76, 24.09], [-2.25, 2.06, 24.23], [-2.25, 5.6, 24.23], [-5.42, 1.75, 26.3], [-5.42, 5.85, 26.3], [-3.12, 1.84, 26.36], [-3.13, 5.8, 26.34], [-2.03, 7.63, 27.1], [-6.29, 7.63, 27.38], [-6.26, 3.8, 27.62], [-2.63, 3.84, 27.42], [-5.64, 0.02, 29.58], [-3.19, 0.35, 29.23], [-3.19, 3.92, 29.58], [-5.39, 3.93, 30.22], [-6.46, 1.9, 30.68], [-5.02, 6.47, 31.8], [-2.1, 2.24, 30.52], [-2.39, 5.82, 30.53], [-11.72, 1.77, 6.65], [-11.72, 5.9, 6.65], [-9.65, 1.89, 7.4], [-9.64, 5.77, 7.4], [-8.48, 7.66, 7.51], [-12.5, 7.66, 7.74], [-12.45, 3.83, 7.91], [-8.75, 3.83, 8.0], [-11.93, 0.0, 9.94], [-9.38, 7.66, 9.94], [-9.38, 3.83, 10.16], [-11.61, 3.83, 10.32], [-12.53, 1.89, 11.07], [-12.53, 5.79, 11.07], [-8.52, 2.06, 11.21], [-8.52, 5.6, 11.21], [-11.66, 1.77, 13.2], [-11.66, 5.9, 13.2], [-9.4, 1.92, 13.34], [-9.4, 5.74, 13.34], [-8.46, 0.0, 14.12], [-12.49, 0.0, 14.3], [-12.51, 3.83, 14.44], [-8.77, 3.83, 14.46], [-11.91, 0.0, 16.46], [-9.37, 0.0, 16.48], [-9.35, 3.83, 16.62], [-11.59, 3.83, 16.8], [-12.53, 1.91, 17.58], [-12.53, 5.76, 17.58], [-8.52, 2.06, 17.72], [-8.52, 5.6, 17.72], [-11.66, 1.77, 19.71], [-11.66, 5.9, 19.71], [-9.4, 1.92, 19.85], [-9.4, 5.74, 19.85], [-8.46, 0.0, 20.63], [-12.49, 0.0, 20.81], [-12.51, 3.83, 20.94], [-8.77, 3.83, 20.96], [-11.91, 0.0, 22.97], [-9.37, 0.0, 22.99], [-9.35, 3.83, 23.13], [-11.59, 3.83, 23.31], [-12.53, 1.91, 24.09], [-12.53, 5.76, 24.09], [-8.52, 2.06, 24.23], [-8.52, 5.6, 24.23], [-11.68, 1.7, 26.17], [-11.7, 5.8, 26.17], [-9.44, 1.94, 26.34], [-9.44, 5.74, 26.33], [-8.52, 0.0, 27.13], [-12.25, 7.57, 27.5], [-0.04, 3.73, 27.34], [-8.78, 3.84, 27.42], [-12.08, 0.35, 30.81], [-10.03, 7.6, 29.25], [-9.45, 3.97, 29.55], [-11.67, 3.86, 29.77], [-11.45, 2.45, 31.81], [-0.12, 5.72, 30.81], [-8.74, 1.99, 30.45], [-8.54, 5.77, 30.46], [-9.9, 4.23, 43.7], [-7.5, 3.72, 43.8], [-9.12, 6.66, 42.87], [-11.56, 7.33, 42.65], [-7.97, 4.55, 41.36], [-10.41, 5.2, 41.33], [-11.98, 0.4, 40.26], [-9.53, 7.42, 40.21], [-10.0, 4.42, 38.93], [-7.55, 3.76, 38.85], [-9.12, 6.64, 37.8], [-11.56, 7.28, 37.73], [-7.96, 4.55, 36.41], [-10.41, 5.19, 36.38], [-12.0, 0.39, 35.32], [-9.52, 7.43, 35.28], [-9.98, 4.46, 33.99], [-7.55, 3.78, 33.74], [-9.03, 6.54, 32.67], [-11.48, 7.17, 32.84], [-6.76, 6.15, 43.7], [-4.36, 5.64, 43.8], [-5.98, 0.91, 42.87], [-8.42, 1.58, 42.65], [-4.83, 6.47, 41.36], [-7.28, 7.12, 41.33], [-8.84, 2.31, 40.26], [-6.39, 1.67, 40.21], [-6.86, 6.33, 38.93], [-4.41, 5.68, 38.85], [-5.98, 0.89, 37.8], [-8.43, 1.53, 37.72], [-4.83, 6.45, 36.4], [-7.27, 7.11, 36.38], [-8.81, 2.33, 35.3], [-6.38, 1.64, 35.21], [-6.88, 6.39, 33.99], [-4.4, 5.61, 33.85], [-5.92, 0.84, 32.72], [-8.37, 1.4, 32.8], [-3.62, 0.4, 43.7], [-1.22, 7.55, 43.8], [-2.84, 2.83, 42.87], [-5.29, 3.5, 42.65], [-1.69, 0.72, 41.36], [-4.14, 1.37, 41.33], [-5.7, 4.23, 40.26], [-3.25, 3.59, 40.21], [-3.72, 0.58, 38.93], [-1.27, 7.59, 38.85], [-2.84, 2.8, 37.8], [-5.29, 3.45, 37.71], [-1.69, 0.71, 36.43], [-4.13, 1.35, 36.37], [-5.72, 4.2, 35.28], [-3.26, 3.58, 35.27], [-3.72, 0.62, 33.98], [-1.28, 7.57, 33.83], [-2.8, 2.71, 32.71], [-5.23, 3.34, 32.73], [-0.48, 2.31, 43.7], [-10.64, 1.8, 43.8], [-12.26, 4.74, 42.87], [-2.15, 5.42, 42.65], [-11.11, 2.64, 41.36], [-1.0, 3.29, 41.33], [-2.56, 6.15, 40.26], [-0.12, 5.5, 40.21], [-0.58, 2.5, 38.93], [-10.69, 1.85, 38.85], [-12.26, 4.72, 37.8], [-2.15, 5.36, 37.73], [-11.09, 2.63, 36.41], [-0.99, 3.27, 36.39], [-2.56, 6.14, 35.32], [-0.12, 5.49, 35.27], [-0.62, 2.51, 34.01], [-10.66, 1.81, 33.9], [-12.22, 4.64, 32.83], [-2.09, 5.21, 32.85]], "largest_force_eV_per_A": 0.052}, "notes_on_the_results": {"warnings": ["The joined cell has rearranged, moving an atom of Cu in Cu₂CdGeS₄ by 1.9 Å, and another search could end elsewhere.", "The crystals have begun to react or mix, and the values include that. These atoms have lost at least half of their shortest bonds to their own crystal, and are bonded to the other: 1 Cu of Cu₂CdGeS₄ (from S to Si)."]}, "run_times": ["structure search with the learned potential PET-MAD and D3 (208 atoms): 455 s on 16 vCPUs (AMD EPYC).", "r²SCAN+rVV10 potentials and edges of a bulk crystal in our DFT code (16 atoms): 12 s on 16 vCPUs (AMD EPYC).", "HSE06 band edges of a bulk crystal in our DFT code (16 atoms): 14 s on 16 vCPUs (AMD EPYC).", "r²SCAN+rVV10 relaxation of a slab in our DFT code, 3 runs (80 to 208 atoms): 72 to 997 s each on 16 vCPUs (AMD EPYC).", "r²SCAN+rVV10 single point of a slab in our DFT code (208 atoms): 319 s on 60 vCPUs (AMD EPYC).", "r²SCAN+rVV10 single point of a slab in our DFT code, 2 runs (80 to 128 atoms): 85 to 302 s each on 16 vCPUs (AMD EPYC, Intel Xeon)."]}